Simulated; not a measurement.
{"formula": "Ba5Bi2O9(O2)", "space_group": "C2", "property": "effective masses", "method": {"name": "r²SCAN without spin–orbit coupling or phonons, as the bare bands' conductivity masses, averaged over each edge's carriers at 300 K", "program": "The DFT code and BoltzTraP2 26.3.1"}, "notes": ["A carrier's mass is the harmonic mean over directions.", "The distance to the next band is the least at one k-point, among the states within 0.1 eV of the edge.", "Spin–orbit coupling on its heavy atoms can change the masses markedly.", "Values are capped at 50 mₑ. A heavier mass is only rough, and the interpolation's noise can make it far too light.", "The remaining notes are on the crystal's structure and ground state.", "The gap in r²SCAN is typically 20 to 30% too narrow, by our tests."], "caution": "Some of these results are doubtful; see the notes after them.", "structure": {"cell": {"a": 6.207, "b": 10.704, "c": 18.753, "beta": 93.01}, "sites": [["Ba", "2a", 0, 0, 0], ["Ba", "2b", 0, 0.3179, 0.5], ["Ba", "4c", 0.002, 0.6572, 0.617], ["Ba", "4c", 0.0019, 0.6565, 0.1172], ["Ba", "4c", 0.0081, 0.3168, 0.727], ["Ba", "4c", 0.0135, 0.9897, 0.2267], ["Bi", "4c", 0.0183, 0.3265, 0.9196], ["Bi", "4c", 0.0157, 0.9897, 0.4196], ["O", "2a", 0, 0.478, 0], ["O", "2b", 0, 0.8367, 0.5], ["O", "4c", 0.039, 0.1608, 0.3733], ["O", "4c", 0.0454, 0.1582, 0.8701], ["O", "4c", 0.0886, 0.7074, 0.2512], ["O", "4c", 0.1194, 0.6368, 0.7516], ["O", "4c", 0.1925, 0.4107, 0.1524], ["O", "4c", 0.206, 0.9146, 0.652], ["O", "4c", 0.2189, 0.4135, 0.6236], ["O", "4c", 0.2127, 0.9045, 0.1204], ["O", "4c", 0.2255, 0.0591, 0.5104], ["O", "4c", 0.2237, 0.2547, 0.0118]], "relaxed_in": "r²SCAN", "starting_structure": "a guess, made by putting other elements into another crystal's structure, and relaxing or resizing it with learned potentials"}, "values": {"electron_mass_mₑ": 1.1, "electron_masses_by_direction_mₑ": {"at 10° from c": 0.82, "along b": 1.2, "at 10° from the normal to the bc plane": 1.6}, "electron_density_of_states_mass_mₑ": 1.1, "effective_density_of_conduction_states_at_300_K_per_cm3": 2.7e+19, "conduction_bottom_at": "Γ", "distance_to_the_next_conduction_band_eV": 0.07, "hole_mass_mₑ": 5.8, "hole_masses_by_direction_mₑ": {"along b": 3.4, "along a": 4.4, "normal to the ab plane": "over 50"}, "hole_density_of_states_mass_mₑ": 6.4, "effective_density_of_valence_states_at_300_K_per_cm3": 4e+20, "valence_top_at": "Γ", "distance_to_the_next_valence_band_eV": 0.0}, "ground_state": {"method": "r²SCAN", "program": "dft", "energy_above_hull_meV_per_atom": 5, "magnetic_order": "none"}, "notes_on_the_results": {"notes": ["Holes, whose edge lies at Γ: 3.41 mₑ along b, 4.44 along a and 16000 normal to the ab plane, with a harmonic mean of 5.78. Their density-of-states mass, with all bands and valleys, is 6.35 mₑ. Two bands meet at the edge.", "The gap of these bands, 1.62 eV, is well under HSE06's with spin–orbit coupling, 2.70, so their edges may be other states than the real ones, or have other shapes."], "on_the_method": {"known_error": "We have no test on bands as narrow as its holes', whose masses depend strongly on the functional, and whose real carriers often hop as small polarons."}}, "run_times": {"this_property": ["r²SCAN single point with band energies, 7 runs (36 atoms, 24 k-points): from 16 s (bands at 1 k-point) to 3.7 min (bands at 320 k-points) on 16 vCPUs (AMD EPYC), summing to 11 min.", "BoltzTraP2, band interpolation and Boltzmann transport (36 atoms, 4 bands, 301 irreducible k-points): 8 s on 4 vCPUs (AMD EPYC).", "Together these used 3.0 vCPU-hours."]}}